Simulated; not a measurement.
{"material": "amorphous Si₉₁Sc₉ oxynitride with 32% N", "family": "silicate, aluminate and oxynitride glasses", "design": {"Al": 0, "Mg": 0, "Sr": 0, "La": 0, "Y": 0, "Sc": 9, "Ta": 0, "Ti": 0, "nitrogen": 32}, "nominal_atomic_percent": {"Si": 33.89, "Sc": 3.35, "O": 42.68, "N": 20.08}, "method": "One small cell of this glass, which a learned potential quenched from the melt. r²SCAN in the DFT code relaxed the atoms without spin, in a cell whose volume the potential had set, and HSE06 was run on the result. A gap lies between a cell's highest filled and lowest empty levels at Γ, so tail and defect states count. The formation energy is from the elements' crystals and O₂ and N₂ molecules, with no correction. The quench is many orders of magnitude faster than any real melt's, and the glass has no hydrogen or pores, so a deposited film may be denser or lighter. This composition may crystallise, unmix or lose nitrogen when it is really melted.", "check_against_measurements": "None of these values has been checked against measurements.", "atoms_in_the_cell": {"N": 17, "O": 35, "Sc": 3, "Si": 28}, "shows_crystalline_order": false, "formation_energy_ev_per_atom": -2.271, "r2scan_gap_ev": 2.732, "hse06_gap_ev": 3.923, "relaxation": {"converged": true, "steps": 6, "energy_change_ev": -0.124, "largest_force_left_ev_per_angstrom": 0.039}, "structure_from_the_learned_potential": {"cubic_cell_side_angstrom": 10.246, "positions_angstrom": {"N": [[1.205, 4.182, 1.671], [5.777, 2.648, 0.102], [7.385, 3.693, 4.346], [8.828, 1.826, 8.545], [2.288, 6.784, 6.234], [8.253, 9.061, 4.645], [10.192, 6.815, 5.435], [3.599, 8.857, 2.716], [0.303, 7.149, 8.313], [2.0, 5.025, 4.22], [6.782, 0.802, 4.194], [1.058, 0.684, 3.108], [4.872, 7.337, 0.728], [0.364, 1.634, 0.326], [4.974, 5.193, 9.836], [6.601, 5.007, 1.873], [9.242, 9.675, 8.695]], "O": [[6.534, 0.333, 9.236], [7.498, 4.301, 9.228], [8.117, 7.237, 9.506], [4.36, 8.082, 5.391], [1.675, 2.441, 5.281], [8.896, 1.627, 5.505], [8.478, 10.104, 2.103], [1.894, 8.42, 4.392], [0.993, 6.896, 2.857], [0.926, 4.664, 6.807], [4.466, 7.236, 7.957], [8.252, 7.659, 6.916], [5.035, 2.78, 5.271], [9.91, 4.081, 9.545], [3.262, 0.387, 4.751], [8.57, 3.901, 6.921], [6.301, 8.726, 2.548], [3.846, 5.06, 2.191], [5.619, 2.589, 2.669], [9.922, 3.866, 4.649], [7.681, 6.423, 4.39], [4.539, 5.309, 6.153], [3.253, 3.045, 7.2], [2.971, 2.659, 3.135], [2.578, 6.541, 9.621], [5.705, 3.516, 7.672], [3.96, 1.238, 8.967], [7.244, 0.185, 6.881], [9.032, 5.391, 2.422], [0.134, 6.336, 0.556], [2.252, 3.237, 9.561], [4.881, 10.211, 0.83], [1.381, 1.176, 8.165], [8.164, 2.826, 1.626], [1.265, 8.649, 0.356]], "Sc": [[8.347, 5.684, 0.312], [9.639, 1.413, 2.136], [1.551, 9.069, 2.319]], "Si": [[2.588, 4.195, 2.8], [4.203, 6.696, 9.471], [9.002, 7.973, 8.352], [6.164, 2.412, 4.167], [7.411, 9.686, 3.215], [1.143, 7.266, 9.816], [8.614, 7.486, 5.315], [4.576, 3.705, 6.518], [6.605, 3.146, 1.532], [2.706, 2.134, 8.442], [2.207, 1.484, 4.041], [5.061, 5.665, 1.284], [7.642, 5.138, 3.379], [7.881, 0.326, 5.423], [8.657, 3.252, 5.418], [5.853, 3.912, 9.208], [0.886, 3.252, 0.19], [10.246, 0.895, 9.068], [3.444, 9.038, 4.382], [7.864, 0.431, 8.355], [5.258, 1.037, 9.938], [3.935, 6.84, 6.434], [0.372, 5.638, 2.034], [1.167, 3.978, 5.319], [4.899, 8.804, 1.68], [1.477, 6.79, 4.575], [0.813, 6.337, 6.887], [8.764, 3.485, 8.48]]}}, "structure_relaxed_by_dft": {"cubic_cell_side_angstrom": 10.246, "positions_angstrom": {"N": [[1.2, 4.184, 1.667], [5.81, 2.639, 0.106], [7.389, 3.691, 4.352], [8.799, 1.845, 8.534], [2.288, 6.779, 6.254], [8.279, 9.072, 4.622], [10.186, 6.806, 5.439], [3.647, 8.88, 2.743], [0.284, 7.144, 8.313], [2.007, 5.014, 4.231], [6.791, 0.8, 4.173], [1.072, 0.652, 3.103], [4.841, 7.328, 0.737], [0.362, 1.652, 0.301], [4.948, 5.177, 9.838], [6.586, 5.012, 1.878], [9.25, 9.7, 8.666]], "O": [[6.533, 0.33, 9.222], [7.504, 4.335, 9.248], [8.101, 7.309, 9.5], [4.377, 8.051, 5.396], [1.648, 2.418, 5.281], [8.856, 1.646, 5.543], [8.486, 10.121, 2.067], [1.917, 8.393, 4.396], [0.962, 6.867, 2.874], [0.922, 4.649, 6.811], [4.46, 7.235, 7.972], [8.251, 7.69, 6.907], [5.061, 2.776, 5.288], [9.938, 4.092, 9.501], [3.269, 0.372, 4.784], [8.565, 3.943, 6.934], [6.332, 8.704, 2.524], [3.833, 5.045, 2.187], [5.598, 2.595, 2.674], [9.919, 3.877, 4.666], [7.685, 6.426, 4.388], [4.541, 5.299, 6.177], [3.263, 3.054, 7.195], [2.956, 2.644, 3.141], [2.562, 6.503, 9.613], [5.716, 3.497, 7.692], [3.958, 1.246, 8.965], [7.241, 0.142, 6.867], [9.01, 5.39, 2.413], [0.096, 6.335, 0.556], [2.279, 3.256, 9.554], [4.893, 10.206, 0.821], [1.371, 1.208, 8.139], [8.156, 2.808, 1.679], [1.286, 8.627, 0.35]], "Sc": [[8.308, 5.758, 0.297], [9.663, 1.421, 2.118], [1.58, 9.061, 2.331]], "Si": [[2.585, 4.178, 2.815], [4.187, 6.689, 9.473], [9.015, 7.999, 8.33], [6.171, 2.408, 4.16], [7.431, 9.688, 3.187], [1.139, 7.253, 9.809], [8.621, 7.501, 5.303], [4.594, 3.704, 6.528], [6.614, 3.137, 1.547], [2.704, 2.143, 8.43], [2.201, 1.444, 4.054], [5.043, 5.658, 1.287], [7.639, 5.132, 3.389], [7.871, 0.323, 5.412], [8.658, 3.265, 5.442], [5.858, 3.913, 9.224], [0.904, 3.257, 0.173], [10.233, 0.926, 9.041], [3.457, 9.024, 4.405], [7.856, 0.447, 8.329], [5.259, 1.033, 9.926], [3.93, 6.837, 6.451], [0.349, 5.631, 2.027], [1.174, 3.965, 5.327], [4.917, 8.808, 1.684], [1.476, 6.779, 4.582], [0.811, 6.329, 6.89], [8.759, 3.501, 8.486]]}}, "run_times": ["a learned potential's quench at 7 K/ps in LAMMPS, 4 melts to a run, 4 runs (400 to 403 atoms): 4,547 to 5,208 s each on 4 vCPUs (AMD EPYC).", "a learned potential's quench of 6 small cells in LAMMPS (83 atoms): 259 s on 4 vCPUs (AMD EPYC).", "r²SCAN relaxation, 6 runs (78 to 83 atoms): 19 to 44 s each on 16 vCPUs (AMD EPYC, Intel Xeon).", "r²SCAN single point, 6 runs (78 to 83 atoms): 6 to 15 s each on 16 vCPUs (AMD EPYC, Intel Xeon).", "HSE06 single point, 6 runs (78 to 83 atoms): 15 to 24 s each on 16 vCPUs (AMD EPYC, Intel Xeon)."]}